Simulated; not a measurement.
{"material": "Pbcn V₂C(110) on I4/mmm KrF₂(112)", "family": "metals on semiconductors and insulators", "design": {"substrate": "KrF2", "film": "V2C", "fit": 1}, "method": "Our DFT code. r²SCAN+rVV10 with PAW at 480 eV and a dipole correction, on two stoichiometric slabs that meet at one interface, in vacuum. A metal's slab is about 12 Å thick, and another's about 18 to 22 Å, or less in the densest crystals. The learned potential PET-MAD, with D3, thins the strained film, relaxes each slab's far face, and searches the placings of a few stored endings. It moves a magnetic metal, and some other magnets, only as a whole, and those thin as a usual metal does. For up to three pairs of endings, DFT then relaxes up to 6 Å on each side of the interface, with the rest of the film rigid, and the same atoms of each slab alone. The values are those of the pair with the highest work of separation less the cost of its two cuts, which is the potential's less what the bare slabs gain in DFT. Band edges are the unstrained bulk crystals' in HSE06, plus spin–orbit shifts from r²SCAN in VASP where an element is as heavy as Cu (in a magnet, only with Se, Br, Te or I). They are lined up by the atoms' potentials in each slab's middle, and followed to the interface along any field there. Where a metal's carriers enter r²SCAN's own bands, they are read just behind the relaxed atoms. The crystals were relaxed once beforehand in VASP's r²SCAN+rVV10, and PET-MAD ranked their faces.", "check_against_measurements": {"summary": "The barriers were compared with published measurements on 249 pairs, whatever face was measured and with a pair's two barriers related by its measured gap, and were 0.45 eV off for electrons and 0.53 for holes (root mean square), with the largest misses on wide gaps. Their differences between two substrates under one metal beat predicting none, though for electrons only narrowly without the gaps of over 5 eV, but those between two metals on one substrate didn't: they were 0.44 eV off against 0.38, though 70% of those measured at 0.2 eV or more had the right sign. The works were compared with those of 62 pairs, mostly from liquid drops on ceramics or glass and then raised by 28% (the median by which the solid metals' calculated surface energies exceed their liquids' measured surface tensions), and were 0.76 J/m² too high on average, most of all on nitrides, SiC and diamond, and their differences were worse than predicting none (1.04 against 0.54 J/m²). The dipole is unchecked. Where two metals' barriers were calculated to differ by 0.65 eV or more, the measured difference was typically a third of that, so a ranking of metals is the calculation's, and may not hold in real contacts. The 25 electron barriers that were calculated at 0.6 eV or less, with 1.5 eV or more for holes, were 0.5 eV too low on average. About a fifth of the library was added after this comparison: most of its magnets, ordered alloys and semimetals, every crystal of over 24 atoms, and those with Pr, Nd or a noble gas. Eleven electron barriers with those metals, seven of them Cr's, were then 0.77 eV off, or 0.43 without Cr on BN, which was 2.2 eV too low. Three more were stopped unfinished.", "properties": {"electron barrier": {"bar": "missed, with an error in a change of substrate of 0.63 eV, against a bar of 0.40 and 1.31 for predicting no change", "least_change_taken_as_resolved": "0.65 eV"}, "hole barrier": {"bar": "missed, with an error in a change of substrate of 0.80 eV, against a bar of 0.40 and 1.71 for predicting no change", "least_change_taken_as_resolved": "0.8 eV"}}, "failed": {"a barrier's change between two metals on one substrate": "an error of 0.44 eV, against a bar of 0.40 and 0.38 for predicting no change", "work of separation": "an error in a change of 1.04 J/m², against a bar of 0.45 and 0.54 for predicting no change"}}, "known_limit": "Against measurements of liquid metals on crystals with a gap, this method's works of separation did worse than predicting no change. They are those of ideal, clean faces, and can be many times the measured ones, above all on diamond, SiC and nitrides. Our DFT code often warns that a k-mesh, which is shifted off Γ, lacks the crystal's symmetry. For 107 bulk crystals with that warning, the HSE06 gaps were within 0.1 eV of VASP's. Its effect on the slabs is untested.", "no_result": "In the learned potential PET-MAD the two crystals' atoms mix at once, so the search found no abrupt interface.", "run_times": ["HSE06 band edges of a bulk crystal in our DFT code (3 atoms): 5 s on 16 vCPUs (AMD EPYC).", "r²SCAN+rVV10 potentials and edges of a bulk crystal in our DFT code (3 atoms): 4 s on 16 vCPUs (AMD EPYC)."]}